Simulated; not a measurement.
{"property": "how strain changes a point defect's energies", "host": "zinc-blende GaP", "formula": "GaP", "defect": "Sc on a site of Ga", "symbol": "Sc_Ga", "method": "Plane-wave PAW DFT, in a supercell of 256 sites with one k-point away from Γ, Gaussian smearing of 0.01 eV and no symmetry, at 0 K and without vibrations, dispersion or spin–orbit coupling. Each charge starts from its own lowest site, structure and spin, which a search of many sites, rebonded shapes and random moves had found in r²SCAN and HSE06, without strain. HSE06 relaxed the atoms to 0.005 eV/Å without strain, and to 0.01 at each strain of the series. DD-r²SCAN and r²SCAN each moved the atoms again, without strain. Each method has its own lattice and elastic constants, and its cutoff's middle is 390 eV in HSE06, 450 eV in DD-r²SCAN and 450 eV in r²SCAN. DD-r²SCAN is a dielectric-dependent global hybrid on r²SCAN, whose 10.7% of exact exchange is the inverse of r²SCAN's optical permittivity. G₀W₀ gives only the slope of the host's gap, on r²SCAN's orbitals and lattice and among 6×6×6 k-points. Each relaxed cell was searched for lower electronic states. A strained one starts from the unstrained structure and magnetic order, so another form may come lower under strain. Dipoles come from the stress less the perfect supercell's, averaged over the defect's own symmetry.", "known_error": "Against measurements, and as a share of their mean size, HSE06 missed the volumes of 12 dopants in Si, Ge, GaAs and diamond by 20% on average, the pressure shifts of 16 levels in Si, Ge, GaAs and InP by 19%, and the traceless dipoles of 6 defects in Si and diamond by 26%, with every clear sign right. Most of those levels' shifts are largely the band's own. No other host was checked, and so no oxide or nitride.", "definitions": "Strain and stress are positive in tension. The conventional cell's a lies along x and its b in the plane of x and y, and tensors are listed as xx, yy, zz, yz, xz and xy. The elastic dipole is minus the formation energy's slope in the strain, with the atoms' chemical potentials fixed. The relaxation volume is that energy's slope in the pressure, where 1 Å³ is 6.24 meV/GPa. It's the crystal's change of volume at a fixed number of sites. An atom's listed neighbours are only its nearest, and may leave out bonds that are over about a tenth longer. Under biaxial strain the crystal is a film on the named plane with a free face, and under uniaxial stress a bar along the named direction with free sides, both by linear elasticity.", "notes": [], "host_crystal": {"space_group": "F-43m", "a_b_c_Å": {"HSE06": [5.465, 5.465, 5.465], "DD-r²SCAN": [5.444, 5.444, 5.444], "r²SCAN": [5.452, 5.452, 5.452]}, "volume_per_atom_Å3": {"HSE06": 20.4, "DD-r²SCAN": 20.17, "r²SCAN": 20.26}, "bulk_modulus_GPa": {"HSE06": 88, "DD-r²SCAN": 91, "r²SCAN": 88}, "elastic_constants_in_HSE06_GPa": {"C11": 142, "C12": 61, "C44": 72}, "band_gap_eV": {"HSE06": 2.27, "DD-r²SCAN": 2.35, "r²SCAN": 1.85}, "gap_under_pressure_meV_per_GPa": {"HSE06": -20.1, "DD-r²SCAN": -17.8, "r²SCAN": -19.1, "G₀W₀": -13.3}}, "states": [{"charge": 0, "net_spin_μB": 0, "structure_in_HSE06": {"point_group_within_0.04_Å": "-43m", "in_words": "One Sc has 4 P at 2.52 Å, and lies on a site of Ga, which in the perfect crystal has 4 neighbours at a mean 2.37 Å.", "nearest_atoms_Å": ["Sc 0.00 0.00 0.00", "P 1.45 1.45 -1.45", "P 1.45 -1.45 1.45", "P -1.45 1.45 1.45", "P -1.45 -1.45 -1.45"]}, "Bader_charges_and_volumes_in_HSE06": "Sc +1.77 e and 12.0 Å³; the perfect host's Ga +0.97 e and 14.6 Å³; the perfect host's P -0.97 e and 26.2 Å³", "elastic_dipole_eV": {"HSE06": [6.3, 6.3, 6.3, 0.0, 0.0, 0.0], "DD-r²SCAN": [6.7, 6.7, 6.7, 0.0, 0.0, 0.0], "r²SCAN": [6.4, 6.4, 6.4, 0.0, 0.0, 0.0]}, "relaxation_volume_Å3": {"HSE06": 11.5, "DD-r²SCAN": 11.8, "r²SCAN": 11.8}, "slopes_of_the_formation_energy": {"meV_per_%_of_biaxial_strain": {"(0 0 1)": {"HSE06": -72, "DD-r²SCAN": -77, "r²SCAN": -74}}, "meV_per_%_of_strain_under_uniaxial_stress": {"[1 1 0]": {"HSE06": -35, "DD-r²SCAN": -38, "r²SCAN": -36}}}}], "agreement_of_the_methods": "Each of the defect's volumes and slopes has 3 methods. Of the 3 that aren't close to zero, they agree on every sign, and their range is a median 6% of the largest size.", "series_in_HSE06": {"hydrostatic_pressure": {"volume_change_%": [-1.5, 0.0, 1.5], "pressure_GPa": [1.36, 0.0, -1.27], "band_gap_eV": [2.246, 2.271, 2.295], "charge_0": {"change_in_formation_energy_meV": [96, 0, -93], "mean_distance_from_Sc_to_its_4_nearest_P_Å": [2.506, 2.516, 2.526]}}, "biaxial_strain_on_(0 0 1)": {"strain_%": [-2.0, -1.0, 0.0, 1.0, 2.0], "stress_GPa": [-3.21, -1.55, 0.0, 1.46, 2.82], "volume_change_per_unit_strain": 1.14, "band_gap_eV": [2.046, 2.16, 2.271, 2.114, 1.959], "charge_0": {"change_in_formation_energy_meV": [129, 69, 0, -75, -156], "mean_distance_from_Sc_to_its_4_nearest_P_Å": [2.5, 2.508, 2.516, 2.524, 2.533]}}, "uniaxial_stress_along_[1 1 0]": {"strain_%": [-1.0, 0.0, 1.0], "stress_GPa": [-1.5, 0.0, 1.44], "volume_change_per_unit_strain": 0.56, "band_gap_eV": [2.175, 2.271, 2.183], "charge_0": {"change_in_formation_energy_meV": [32, 0, -38], "mean_distance_from_Sc_to_its_4_nearest_P_Å": [2.512, 2.516, 2.52]}}}, "run_times": ["HSE06 relaxation and search for lower states of the perfect supercell, in the DFT code (256 atoms): 56 s on one H200.", "HSE06 relaxation and search for lower states, in the DFT code (256 atoms): 62 s on one H100.", "HSE06 relaxations and searches for lower states under strain of the perfect supercell, in the DFT code, 2 runs (256 atoms): 99 to 100 s each on one H200.", "HSE06 relaxations and searches for lower states under strain of the perfect supercell, in the DFT code (256 atoms): 179 s on one H100.", "HSE06 relaxations and searches for lower states under strain, in the DFT code (256 atoms): 424 s on one H100.", "DD-r²SCAN relaxation and search for lower states of the perfect supercell, in the DFT code (256 atoms): 72 s on one H100.", "DD-r²SCAN relaxation and search for lower states, in the DFT code (256 atoms): 81 s on one H100.", "r²SCAN relaxation and search for lower states of the perfect supercell, in the DFT code (256 atoms): 176 s on 32 vCPUs (AMD EPYC).", "r²SCAN relaxation and search for lower states, in the DFT code (256 atoms): 351 s on 32 vCPUs (AMD EPYC 9755)."]}